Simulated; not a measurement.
{"material": "Pnma CuSbS₂(001) on Fm-3m GeTe(111)", "family": "junctions of semiconductors and insulators", "design": {"substrate": "GeTe Fm-3m", "film": "CuSbS2", "fit": 1}, "method": "One abrupt interface between two stoichiometric slabs in vacuum, at 0 K, with the film strained to the substrate. Indices are on the axes of each space group's standard setting. Each crystal was relaxed beforehand in r²SCAN+rVV10 in VASP. The learned potential PET-MAD ranked its faces and endings, and with D3 chose the arrangement, and but for magnetic metals and some other magnets set the film's thinning and inner displacements and each slab's far face, which DFT holds as they are. r²SCAN+rVV10 in our DFT code (PAW, 480 eV, dipole correction) relaxed up to 6 Å on each side of the interface, and the same atoms of each slab alone, for up to three pairs of endings. The values are those of the pair with the highest work of separation less the cost of its two cuts, which is the potential's less what the bare slabs gain in DFT. Band edges are those of the unstrained bulk crystals in HSE06, plus any spin–orbit shift from r²SCAN in VASP, lined up by the atoms' potentials in each slab's middle, and followed to the interface along any field there.", "check_against_measurements": {"summary": "The valence offsets were compared with published measurements on 103 pairs, whatever face was measured, and the conduction offsets on 40, many of them derived from measured gaps. They were 0.91 and 0.93 eV off (root mean square). Half of the valence offsets were within 0.38 eV, but 19 missed by over 1 eV, and the worst by 3.9 eV. Sorted afterwards, those with a face that is said to be made neutral by a partly filled plane, or with a warning of a field, did no better than predicting no change, and those with a gap of over 6 eV were about 1.2 eV off. The work and the dipole are unchecked. About a fifth of the library was added after this comparison: most of its magnets, ordered alloys and semimetals, every crystal of over 24 atoms, and those with Pr, Nd or a noble gas.", "properties": {"valence offset": {"bar": "missed, with a mean error in a change of 0.92 eV, against a bar of 0.35 and 1.76 for predicting no change", "least_change_taken_as_resolved": "0.95 eV"}, "conduction offset": {"bar": "missed, with a mean error in a change of 0.70 eV, against a bar of 0.35 and 1.42 for predicting no change", "least_change_taken_as_resolved": "0.95 eV"}}}, "known_limit": "Our DFT code often warns that a k-mesh, which is shifted off Γ, lacks the crystal's symmetry. For 107 bulk crystals with that warning, the HSE06 gaps were within 0.1 eV of VASP's. Its effect on the slabs is untested.", "warnings": ["Spin–orbit coupling may close or invert GeTe's gap, which these edges don't allow for, so they may be out by a few tenths of an eV.", "Nothing tests how far the two crystals would react in time, or whether this interface could be grown. Other faces, endings or oxygen contents can give very different values."], "caution": "Some of these results are doubtful; see the notes after them.", "substrate": {"formula": "GeTe", "space_group": "Fm-3m", "lattice_lengths_A": [5.945, 5.945, 5.945], "face": "(111)", "cells_in_the_ending": 2, "outer_planes_before_relaxing": "Ge, Te₂ at 1.7 Å", "on_the_relaxed_bare_face": "each element's outermost atom lies at a depth of 0.0 Å for Ge and 1.3 Å for Te", "hse06_gap_eV": 0.28, "r2scan_rvv10_gap_without_spin_orbit_coupling_eV": 0.12, "spin_orbit_coupling_included": true, "bare_ionisation_energy_eV": 4.43, "bare_electron_affinity_eV": 4.15}, "film": {"formula": "CuSbS2", "space_group": "Pnma", "lattice_lengths_A": [6.042, 3.769, 14.415], "face": "(001)", "cells_in_the_ending": 1, "outer_planes_before_relaxing": "Sb, S at 0.5 Å, CuS at 1.6 Å", "on_the_relaxed_bare_face": "each element's outermost atom lies at a depth of 0.0 Å for Sb, 0.4 Å for S and 1.5 Å for Cu", "note": "The lattice lengths are the unstrained crystal's, and the bare levels the strained film's.", "hse06_gap_eV": 1.64, "r2scan_rvv10_gap_without_spin_orbit_coupling_eV": 1.0, "spin_orbit_coupling_included": true, "bare_ionisation_energy_eV": 5.17, "bare_electron_affinity_eV": 3.53}, "fit": "4 cells of CuSbS₂(001) on 6 of GeTe(111), with [1-10] along [1-21], in 91.8 Å² and 212 atoms; the film is strained by +4.3% and −3.4% in the plane and +0.7% along its normal", "values": {"valence_offset_eV": -0.88, "conduction_offset_eV": 0.48, "work_of_separation_J_per_m2": 0.43, "shortest_distance_across_A": 2.86, "interface_dipole_eV": -0.14, "alignment": "straddling (type I), with the lower conduction edge in GeTe and the higher valence edge in GeTe"}, "standard_errors": {}, "definitions": {"valence_offset_eV": "The film's valence edge less the substrate's.", "conduction_offset_eV": "The film's conduction edge less the substrate's.", "work_of_separation_J_per_m2": "The energy to part the interface into two relaxed slabs, with the film still strained.", "shortest_distance_across_A": "The shortest distance between an atom of the substrate and one of the film.", "interface_dipole_eV": "How far joining raises the film's levels against the substrate's, from where a common vacuum level puts them."}, "search": ["the learned potential PET-MAD, with D3's dispersion, relaxed 32 placings of 2 pairs of endings, and has a work of separation of 0.47 J/m² for this one", "GeTe(111) is made neutral by a partly filled outer plane, and ends, before relaxing and in 2 cells of its face, in Ge, Te₂ at 1.7 Å", "CuSbS₂ ends, before relaxing and in one cell of its face, in Sb, S at 0.5 Å, CuS at 1.6 Å"], "other_endings": ["in the same DFT with CuSbS₂ ending in CuS, S at 1.2 Å, Sb at 1.7 Å, which ranks 0.05 J/m² behind: valence offset −1.46 eV, conduction offset −0.10 eV, dipole +0.58 eV and work of separation 0.40 J/m², with a bare ionisation energy of 6.47 eV for CuSbS₂ and Cu–Ge nearest across (its joined cell's furthest atom, of S, moved 0.82 Å; less sure, for states deep in a bare slab's gap)"], "bonding": "shortest distance across 2.86 Å (S–Ge, the film's atom first); contacts within 1.17 times their covalent radii and 0.7 Å of both atoms' shortest: Sb–Ge 2.2 per nm² at 2.92–3.01 Å", "structure": {"cell_A": [[0.0, 7.281, 0.0], [-12.611, 0.0, 0.0], [0.0, 0.0, 67.2]], "symbols": "Ge Te Te Ge Ge Te Te Ge Ge Te Te Ge Ge Te Te Ge Ge Te Te Ge Ge Te Te Ge Ge Te Te Ge Ge Te Te Ge Ge Te Te Ge Ge Te Te Ge Ge Te Te Ge Ge Te Te Ge Ge Te Te Ge Ge Te Te Ge Ge Te Te Ge Ge Te Te Ge Ge Te Te Ge Ge Te Te Ge Ge Te Te Ge Ge Te Te Ge Ge Te Te Ge Sb S Cu S S Cu S Sb Sb S Cu S S Cu S Sb Sb S Cu S S Cu S Sb Sb S Cu S S Cu S Sb Sb S Cu S S Cu S Sb Sb S Cu S S Cu S Sb Sb S Cu S S Cu S Sb Sb S Cu S S Cu S Sb Sb S Cu S S Cu S Sb Sb S Cu S S Cu S Sb Sb S Cu S S Cu S Sb Sb S Cu S S Cu S Sb Sb S Cu S S Cu S Sb Sb S Cu S S Cu S Sb Sb S Cu S S Cu S Sb Sb S Cu S S Cu S Sb", "substrate_atoms": 84, "positions_from_the_learned_potential_A": [[-6.29, 6.06, 7.3], [-8.39, 4.82, 8.67], [-6.3, 1.15, 8.69], [-8.4, 0.04, 10.23], [-6.3, 3.71, 10.74], [-6.3, 6.01, 12.29], [-8.4, 2.41, 12.21], [-6.31, 1.21, 13.98], [-4.2, 4.85, 13.98], [-8.41, 7.28, 15.69], [-6.31, 3.64, 15.69], [-8.41, 2.43, 17.41], [-6.31, 6.07, 17.41], [-6.31, 1.21, 19.12], [-4.2, 4.85, 19.12], [-6.31, 3.64, 20.84], [-8.41, 7.28, 20.84], [-8.41, 2.43, 22.56], [-6.31, 6.07, 22.56], [-8.41, 4.85, 24.27], [-6.31, 1.21, 24.27], [-6.34, 3.69, 25.94], [-8.42, 7.28, 26.01], [-6.29, 5.99, 27.47], [-8.45, 2.37, 27.97], [-8.35, 4.87, 29.48], [-6.31, 1.2, 29.45], [-6.24, 3.56, 30.69], [-2.09, 6.06, 7.3], [-4.19, 4.82, 8.67], [-2.1, 1.15, 8.69], [-4.2, 0.04, 10.23], [-2.1, 3.71, 10.74], [-2.1, 6.01, 12.29], [-4.2, 2.41, 12.21], [-2.1, 1.21, 13.98], [-0.0, 4.85, 13.98], [-4.2, 7.28, 15.69], [-2.1, 3.64, 15.69], [-4.2, 2.43, 17.41], [-2.1, 6.07, 17.41], [-2.1, 1.21, 19.12], [-0.0, 4.85, 19.12], [-2.1, 3.64, 20.84], [-4.2, 7.28, 20.84], [-4.2, 2.43, 22.56], [-2.1, 6.07, 22.56], [-4.2, 4.85, 24.27], [-2.1, 1.21, 24.27], [-2.12, 3.7, 25.95], [-4.24, 0.04, 25.98], [-1.95, 5.97, 27.61], [-4.22, 2.36, 27.89], [-4.23, 4.91, 29.52], [-2.21, 1.29, 29.52], [-2.15, 3.73, 30.96], [-10.49, 6.06, 7.3], [-12.6, 4.82, 8.67], [-10.5, 1.15, 8.69], [-12.6, 0.04, 10.23], [-10.5, 3.71, 10.74], [-10.51, 6.01, 12.29], [-12.61, 2.41, 12.21], [-10.51, 1.21, 13.98], [-8.41, 4.85, 13.98], [0.0, 7.28, 15.69], [-10.51, 3.64, 15.69], [0.0, 2.43, 17.41], [-10.51, 6.07, 17.41], [-10.51, 1.21, 19.12], [-8.41, 4.85, 19.12], [-10.51, 3.64, 20.84], [0.0, 7.28, 20.84], [0.0, 2.43, 22.56], [-10.51, 6.07, 22.56], [0.0, 4.85, 24.27], [-10.51, 1.21, 24.27], [-10.52, 3.69, 25.95], [-0.01, 7.27, 26.03], [-10.49, 5.99, 27.51], [-0.02, 2.43, 28.1], [-0.09, 4.95, 29.54], [-10.52, 1.24, 29.61], [-10.33, 3.53, 31.11], [-7.69, 0.92, 59.9], [-9.68, 4.76, 59.52], [-10.84, 6.4, 58.42], [-9.7, 1.09, 58.3], [-11.27, 5.67, 56.29], [-9.25, 1.84, 56.21], [-8.1, 0.19, 55.11], [-9.34, 5.38, 54.62], [-9.18, 1.91, 52.76], [-10.41, 7.1, 52.28], [-9.26, 5.44, 51.16], [-7.25, 1.63, 51.08], [-8.83, 6.17, 49.04], [-7.69, 0.89, 48.97], [-8.83, 2.55, 47.85], [-10.75, 6.45, 47.36], [-7.76, 0.83, 45.51], [-9.68, 4.74, 45.02], [-10.83, 6.4, 43.9], [-9.69, 1.11, 43.82], [-11.27, 5.66, 41.79], [-9.25, 1.84, 41.71], [-8.1, 0.19, 40.59], [-9.34, 5.38, 40.11], [-9.18, 1.91, 38.25], [-10.41, 7.1, 37.76], [-9.27, 5.44, 36.68], [-7.27, 1.65, 36.56], [-8.91, 6.3, 34.63], [-7.79, 0.98, 34.41], [-8.78, 2.69, 33.16], [-10.84, 6.3, 32.97], [-10.84, 2.74, 59.9], [-0.22, 6.58, 59.52], [-1.38, 0.94, 58.42], [-0.24, 2.91, 58.3], [-1.81, 0.21, 56.29], [-12.4, 3.66, 56.21], [-11.26, 2.01, 55.11], [-12.49, 7.2, 54.62], [-12.33, 3.73, 52.76], [-0.95, 1.64, 52.28], [-12.42, 7.26, 51.16], [-10.4, 3.45, 51.08], [-11.98, 0.71, 49.04], [-10.84, 2.71, 48.97], [-11.98, 4.37, 47.85], [-1.29, 0.99, 47.36], [-10.92, 2.65, 45.51], [-0.23, 6.56, 45.02], [-1.37, 0.93, 43.9], [-0.23, 2.93, 43.82], [-1.81, 0.2, 41.79], [-12.4, 3.66, 41.71], [-11.26, 2.01, 40.59], [-12.49, 7.2, 40.11], [-12.33, 3.73, 38.25], [-0.95, 1.64, 37.76], [-12.41, 7.26, 36.66], [-10.38, 3.43, 36.58], [-11.91, 0.72, 34.59], [-10.7, 2.65, 34.44], [-12.04, 4.29, 33.55], [-1.26, 0.99, 32.96], [-1.39, 4.56, 59.9], [-3.38, 1.12, 59.52], [-4.53, 2.76, 58.42], [-3.39, 4.73, 58.3], [-4.97, 2.03, 56.29], [-2.94, 5.48, 56.21], [-1.8, 3.83, 55.11], [-3.04, 1.74, 54.62], [-2.87, 5.55, 52.76], [-4.1, 3.46, 52.28], [-2.96, 1.8, 51.16], [-0.95, 5.27, 51.08], [-2.52, 2.53, 49.04], [-1.38, 4.53, 48.97], [-2.53, 6.19, 47.85], [-4.44, 2.81, 47.36], [-1.46, 4.47, 45.51], [-3.38, 1.1, 45.02], [-4.52, 2.75, 43.9], [-3.38, 4.75, 43.82], [-4.96, 2.02, 41.79], [-2.94, 5.48, 41.71], [-1.8, 3.83, 40.59], [-3.04, 1.74, 40.11], [-2.87, 5.55, 38.25], [-4.1, 3.46, 37.76], [-2.96, 1.79, 36.67], [-0.97, 5.27, 36.58], [-2.5, 2.52, 34.58], [-1.51, 4.56, 34.44], [-2.5, 6.21, 33.22], [-4.55, 2.6, 32.96], [-4.54, 6.38, 59.9], [-6.53, 2.94, 59.52], [-7.68, 4.58, 58.42], [-6.54, 6.55, 58.3], [-8.12, 3.85, 56.29], [-6.1, 0.02, 56.21], [-4.95, 5.65, 55.11], [-6.19, 3.56, 54.62], [-6.02, 0.09, 52.76], [-7.25, 5.28, 52.28], [-6.11, 3.62, 51.16], [-4.1, 7.09, 51.08], [-5.67, 4.35, 49.04], [-4.53, 6.35, 48.97], [-5.68, 0.73, 47.85], [-7.6, 4.63, 47.36], [-4.61, 6.29, 45.51], [-6.53, 2.92, 45.02], [-7.68, 4.58, 43.9], [-6.54, 6.57, 43.82], [-8.11, 3.84, 41.79], [-6.1, 0.02, 41.71], [-4.95, 5.65, 40.59], [-6.19, 3.56, 40.11], [-6.02, 0.09, 38.25], [-7.25, 5.28, 37.76], [-6.1, 3.62, 36.66], [-4.1, 7.07, 36.58], [-5.58, 4.34, 34.55], [-4.42, 6.32, 34.42], [-5.77, 0.61, 33.43], [-7.52, 4.82, 33.0]], "relaxed_positions_A": [[-6.29, 6.06, 7.3], [-8.39, 4.82, 8.67], [-6.3, 1.15, 8.69], [-8.4, 0.04, 10.23], [-6.3, 3.71, 10.74], [-6.3, 6.01, 12.29], [-8.4, 2.41, 12.21], [-6.31, 1.21, 13.98], [-4.2, 4.85, 13.98], [-8.41, 7.28, 15.69], [-6.31, 3.64, 15.69], [-8.41, 2.43, 17.41], [-6.31, 6.07, 17.41], [-6.31, 1.21, 19.12], [-4.2, 4.85, 19.12], [-6.31, 3.64, 20.84], [-8.41, 7.28, 20.84], [-8.41, 2.43, 22.56], [-6.31, 6.07, 22.56], [-8.41, 4.85, 24.27], [-6.31, 1.21, 24.27], [-6.33, 3.67, 25.92], [-8.42, 7.29, 26.0], [-6.3, 6.01, 27.44], [-8.44, 2.36, 27.94], [-8.37, 4.88, 29.41], [-6.32, 1.18, 29.43], [-6.24, 3.56, 30.6], [-2.09, 6.06, 7.3], [-4.19, 4.82, 8.67], [-2.1, 1.15, 8.69], [-4.2, 0.04, 10.23], [-2.1, 3.71, 10.74], [-2.1, 6.01, 12.29], [-4.2, 2.41, 12.21], [-2.1, 1.21, 13.98], [0.0, 4.85, 13.98], [-4.2, 7.28, 15.69], [-2.1, 3.64, 15.69], [-4.2, 2.43, 17.41], [-2.1, 6.07, 17.41], [-2.1, 1.21, 19.12], [0.0, 4.85, 19.12], [-2.1, 3.64, 20.84], [-4.2, 7.28, 20.84], [-4.2, 2.43, 22.56], [-2.1, 6.07, 22.56], [-4.2, 4.85, 24.27], [-2.1, 1.21, 24.27], [-2.11, 3.69, 25.95], [-4.21, 0.04, 26.0], [-1.99, 6.01, 27.55], [-4.21, 2.38, 27.86], [-4.21, 4.95, 29.49], [-2.18, 1.3, 29.46], [-2.14, 3.71, 30.86], [-10.49, 6.06, 7.3], [-12.6, 4.82, 8.67], [-10.5, 1.15, 8.69], [-12.6, 0.04, 10.23], [-10.5, 3.71, 10.74], [-10.51, 6.01, 12.29], [-12.61, 2.41, 12.21], [-10.51, 1.21, 13.98], [-8.41, 4.85, 13.98], [0.0, 7.28, 15.69], [-10.51, 3.64, 15.69], [0.0, 2.43, 17.41], [-10.51, 6.07, 17.41], [-10.51, 1.21, 19.12], [-8.41, 4.85, 19.12], [-10.51, 3.64, 20.84], [0.0, 7.28, 20.84], [0.0, 2.43, 22.56], [-10.51, 6.07, 22.56], [0.0, 4.85, 24.27], [-10.51, 1.21, 24.27], [-10.52, 3.68, 25.97], [-0.0, 7.3, 26.01], [-10.53, 6.01, 27.5], [-0.0, 2.45, 28.03], [-0.04, 4.95, 29.5], [-10.53, 1.25, 29.57], [-10.4, 3.59, 30.98], [-7.68, 0.91, 59.88], [-9.67, 4.75, 59.5], [-10.82, 6.39, 58.4], [-9.68, 1.08, 58.28], [-11.26, 5.66, 56.27], [-9.24, 1.83, 56.18], [-8.09, 0.18, 55.09], [-9.33, 5.38, 54.6], [-9.16, 1.9, 52.74], [-10.39, 7.09, 52.26], [-9.25, 5.43, 51.14], [-7.24, 1.62, 51.06], [-8.81, 6.17, 49.02], [-7.67, 0.88, 48.95], [-8.82, 2.54, 47.83], [-10.74, 6.44, 47.34], [-7.75, 0.82, 45.49], [-9.67, 4.73, 45.0], [-10.81, 6.39, 43.88], [-9.68, 1.1, 43.8], [-11.25, 5.65, 41.77], [-9.24, 1.84, 41.69], [-8.09, 0.18, 40.57], [-9.33, 5.38, 40.09], [-9.16, 1.9, 38.23], [-10.39, 7.09, 37.74], [-9.26, 5.42, 36.65], [-7.24, 1.64, 36.55], [-8.86, 6.28, 34.6], [-7.76, 0.99, 34.41], [-8.77, 2.64, 33.13], [-10.8, 6.33, 32.98], [-10.83, 2.73, 59.88], [-0.21, 6.57, 59.5], [-1.36, 0.93, 58.4], [-0.23, 2.9, 58.28], [-1.8, 0.2, 56.27], [-12.39, 3.65, 56.18], [-11.24, 2.0, 55.09], [-12.48, 7.2, 54.6], [-12.31, 3.72, 52.74], [-0.93, 1.63, 52.26], [-12.4, 7.25, 51.14], [-10.39, 3.44, 51.06], [-11.96, 0.7, 49.02], [-10.83, 2.7, 48.95], [-11.97, 4.36, 47.83], [-1.28, 0.98, 47.34], [-10.9, 2.64, 45.49], [-0.21, 6.55, 45.0], [-1.36, 0.93, 43.88], [-0.22, 2.92, 43.8], [-1.79, 0.19, 41.77], [-12.39, 3.66, 41.69], [-11.24, 2.0, 40.57], [-12.48, 7.2, 40.09], [-12.31, 3.72, 38.23], [-0.93, 1.63, 37.74], [-12.41, 7.26, 36.62], [-10.37, 3.42, 36.56], [-11.89, 0.73, 34.55], [-10.68, 2.68, 34.42], [-12.0, 4.3, 33.49], [-1.27, 0.96, 32.94], [-1.37, 4.55, 59.88], [-3.36, 1.11, 59.5], [-4.52, 2.75, 58.4], [-3.38, 4.72, 58.28], [-4.95, 2.02, 56.27], [-2.93, 5.47, 56.18], [-1.78, 3.82, 55.09], [-3.02, 1.73, 54.6], [-2.86, 5.54, 52.74], [-4.09, 3.45, 52.26], [-2.94, 1.79, 51.14], [-0.93, 5.26, 51.06], [-2.51, 2.52, 49.02], [-1.37, 4.52, 48.95], [-2.51, 6.18, 47.83], [-4.43, 2.8, 47.34], [-1.44, 4.46, 45.49], [-3.36, 1.09, 45.0], [-4.51, 2.75, 43.88], [-3.37, 4.74, 43.8], [-4.95, 2.01, 41.77], [-2.93, 5.48, 41.69], [-1.78, 3.82, 40.57], [-3.02, 1.73, 40.09], [-2.86, 5.54, 38.23], [-4.09, 3.45, 37.74], [-2.95, 1.79, 36.62], [-0.94, 5.26, 36.56], [-2.48, 2.54, 34.54], [-1.46, 4.56, 34.43], [-2.5, 6.19, 33.22], [-4.54, 2.63, 32.9], [-4.52, 6.37, 59.88], [-6.51, 2.93, 59.5], [-7.67, 4.57, 58.4], [-6.53, 6.54, 58.28], [-8.1, 3.84, 56.27], [-6.08, 0.01, 56.18], [-4.94, 5.64, 55.09], [-6.17, 3.56, 54.6], [-6.01, 0.08, 52.74], [-7.24, 5.27, 52.26], [-6.1, 3.61, 51.14], [-4.09, 7.08, 51.06], [-5.66, 4.34, 49.02], [-4.52, 6.34, 48.95], [-5.66, 0.72, 47.83], [-7.58, 4.62, 47.34], [-4.6, 6.28, 45.49], [-6.52, 2.91, 45.0], [-7.66, 4.57, 43.88], [-6.52, 6.56, 43.8], [-8.1, 3.83, 41.77], [-6.08, 0.02, 41.69], [-4.94, 5.64, 40.57], [-6.17, 3.56, 40.09], [-6.01, 0.08, 38.23], [-7.24, 5.27, 37.74], [-6.09, 3.63, 36.6], [-4.08, 7.07, 36.56], [-5.58, 4.36, 34.5], [-4.44, 6.35, 34.42], [-5.74, 0.64, 33.39], [-7.53, 4.76, 32.93]], "largest_force_eV_per_A": 0.03}, "notes_on_the_results": {"warnings": ["GeTe's bare levels, and so the dipole, are those of its partly filled plane, and may be far from a real surface's. So may the line-up, where the crystals hardly bond."]}, "run_times": ["structure search with the learned potential PET-MAD and D3 (212 atoms): 646 s on 16 vCPUs (AMD EPYC).", "r²SCAN+rVV10 potentials and edges of a bulk crystal in our DFT code, 2 runs (2 to 16 atoms): 3 to 7 s each on 16 vCPUs (AMD EPYC).", "HSE06 band edges of a bulk crystal in our DFT code, 2 runs (2 to 16 atoms): 5 to 11 s each on 16 vCPUs (AMD EPYC).", "r²SCAN+rVV10 relaxation of a slab in our DFT code, 5 runs (84 to 212 atoms): 167 to 1,574 s each on 16 vCPUs (Intel Xeon).", "r²SCAN+rVV10 single point of a slab in our DFT code, 5 runs (84 to 212 atoms): 98 to 783 s each on 16 vCPUs (Intel Xeon)."]}